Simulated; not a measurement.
{"series": "Selective deposition: each precursor on a layer of BuPO₃H₂ [butylphosphonic acid] on bare Co(0001)", "what_changes": "the precursor", "about": "These values are gathered from the members' own records, and the series may have further members that aren't given here. A pair of members is compared in the methods that have both. The methods disagree on it if two put it in opposite orders, each by more than any stated margin, and it's otherwise too close to tell if one is within that margin. Signs are counted likewise. A percentage is null where the mean size is within the margin. Agreement between methods doesn't show that they're right.", "quantities": [{"quantity": "the whole precursor's adsorption energy on the full layer, in eV", "methods_and_checks": ["Plane-wave PAW DFT on slabs in the DFT code. Learned potentials proposed the structures, r²SCAN+rVV10 converged them, and any other method is a single point on those. Energies have no zero-point terms. Each member has the fastest of its searched reactions, by transition-state theory at 250 °C and 10 Pa, so the sort can change along the series. A product can fall back until its by-product leaves, or until a further step uses it up, which is assumed to take a second. An H atom that splits off an arriving molecule on a metal is assumed not to return. The layer is one packing in a small periodic cell, on an ideal slab, and a missing molecule repeats in every cell. A real layer has a range of gaps, and boundaries and dirt, and can spread aside to make room. A co-reactant can also change it, as by hydrolysing a silane's remaining ligands. So these numbers don't say whether a real film grows. No barrier in a layer has been checked against a measurement. Forty cases on layers were searched again, from another seed and with twice the effort. In r²SCAN+rVV10, 76 bound states moved by 0.06 eV on average (5% of the binding), and three were lower by 0.2 to 0.9 eV. 126 reactions' tops moved by 0.15 eV (13% of their mean distance from the gas's level): 12 were lower by 0.2 to 1.3 eV, and 14 higher by 0.2 to 1.0. So the fastest rate at 250 °C moved over a hundredfold on 17 of 75 faces. Both searches share their potentials and their rules for sites, and can miss the same path. These are calculated steps on ideal slabs, and no forecast of whether or where a film grows, even where the methods agree. A rule that we built on such steps called 22 of 50 published cases of selective deposition rightly (44%), where always saying “no selectivity” gets 25."], "members": [{"member": "HfCl₄ [hafnium tetrachloride]", "r²SCAN+rVV10": -0.35, "rev-vdW-DF2": -0.29, "optB88-vdW": -0.46}, {"member": "MoO₂Cl₂ [dichlorodioxomolybdenum]", "r²SCAN+rVV10": -0.42, "rev-vdW-DF2": -0.37, "optB88-vdW": -0.5}]}, {"quantity": "the energy of the fastest reaction's top on the full layer, from the reactants, in eV", "methods_and_checks": ["Plane-wave PAW DFT on slabs in the DFT code. Learned potentials proposed the structures, r²SCAN+rVV10 converged them, and any other method is a single point on those. Energies have no zero-point terms. Each member has the fastest of its searched reactions, by transition-state theory at 250 °C and 10 Pa, so the sort can change along the series. A product can fall back until its by-product leaves, or until a further step uses it up, which is assumed to take a second. An H atom that splits off an arriving molecule on a metal is assumed not to return. The layer is one packing in a small periodic cell, on an ideal slab, and a missing molecule repeats in every cell. A real layer has a range of gaps, and boundaries and dirt, and can spread aside to make room. A co-reactant can also change it, as by hydrolysing a silane's remaining ligands. So these numbers don't say whether a real film grows. No barrier in a layer has been checked against a measurement. Forty cases on layers were searched again, from another seed and with twice the effort. In r²SCAN+rVV10, 76 bound states moved by 0.06 eV on average (5% of the binding), and three were lower by 0.2 to 0.9 eV. 126 reactions' tops moved by 0.15 eV (13% of their mean distance from the gas's level): 12 were lower by 0.2 to 1.3 eV, and 14 higher by 0.2 to 1.0. So the fastest rate at 250 °C moved over a hundredfold on 17 of 75 faces. Both searches share their potentials and their rules for sites, and can miss the same path. These are calculated steps on ideal slabs, and no forecast of whether or where a film grows, even where the methods agree. A rule that we built on such steps called 22 of 50 published cases of selective deposition rightly (44%), where always saying “no selectivity” gets 25."], "members": [{"member": "HfCl₄ [hafnium tetrachloride]", "note": "[C₄H₁₀O₃P]* + HfCl₄ → Cl* + [C₄H₁₀O₃P]HfCl₃*, where the inhibitor's group is in square brackets. Its top is a constrained structure, and no saddle. Somewhere on its path other bonds changed too, or an inhibitor was pushed up.", "rev-vdW-DF2": 2.56, "optB88-vdW": 2.37}, {"member": "MoO₂Cl₂ [dichlorodioxomolybdenum]", "note": "MoO₂Cl₂ → MoOCl₂* + O*. Somewhere on its path inhibitors have moved across the face, with no barrier calculated for that.", "r²SCAN+rVV10": 2.28, "rev-vdW-DF2": 4.01, "optB88-vdW": 3.94}]}, {"quantity": "the whole precursor's adsorption energy on the layer with one molecule missing, in eV", "methods_and_checks": ["Plane-wave PAW DFT on slabs in the DFT code. Learned potentials proposed the structures, r²SCAN+rVV10 converged them, and any other method is a single point on those. Energies have no zero-point terms. Each member has the fastest of its searched reactions, by transition-state theory at 250 °C and 10 Pa, so the sort can change along the series. A product can fall back until its by-product leaves, or until a further step uses it up, which is assumed to take a second. An H atom that splits off an arriving molecule on a metal is assumed not to return. The layer is one packing in a small periodic cell, on an ideal slab, and a missing molecule repeats in every cell. A real layer has a range of gaps, and boundaries and dirt, and can spread aside to make room. A co-reactant can also change it, as by hydrolysing a silane's remaining ligands. So these numbers don't say whether a real film grows. No barrier in a layer has been checked against a measurement. Forty cases on layers were searched again, from another seed and with twice the effort. In r²SCAN+rVV10, 76 bound states moved by 0.06 eV on average (5% of the binding), and three were lower by 0.2 to 0.9 eV. 126 reactions' tops moved by 0.15 eV (13% of their mean distance from the gas's level): 12 were lower by 0.2 to 1.3 eV, and 14 higher by 0.2 to 1.0. So the fastest rate at 250 °C moved over a hundredfold on 17 of 75 faces. Both searches share their potentials and their rules for sites, and can miss the same path. These are calculated steps on ideal slabs, and no forecast of whether or where a film grows, even where the methods agree. A rule that we built on such steps called 22 of 50 published cases of selective deposition rightly (44%), where always saying “no selectivity” gets 25."], "members": [{"member": "HfCl₄ [hafnium tetrachloride]", "r²SCAN+rVV10": -0.45, "rev-vdW-DF2": -0.49, "optB88-vdW": -0.73}, {"member": "MoO₂Cl₂ [dichlorodioxomolybdenum]", "note": "It binds more strongly beyond a barrier to its entry.", "r²SCAN+rVV10": -0.65, "rev-vdW-DF2": -0.67, "optB88-vdW": -0.91}]}, {"quantity": "the energy of the fastest reaction's top on the layer with one molecule missing, from the reactants, in eV", "methods_and_checks": ["Plane-wave PAW DFT on slabs in the DFT code. Learned potentials proposed the structures, r²SCAN+rVV10 converged them, and any other method is a single point on those. Energies have no zero-point terms. Each member has the fastest of its searched reactions, by transition-state theory at 250 °C and 10 Pa, so the sort can change along the series. A product can fall back until its by-product leaves, or until a further step uses it up, which is assumed to take a second. An H atom that splits off an arriving molecule on a metal is assumed not to return. The layer is one packing in a small periodic cell, on an ideal slab, and a missing molecule repeats in every cell. A real layer has a range of gaps, and boundaries and dirt, and can spread aside to make room. A co-reactant can also change it, as by hydrolysing a silane's remaining ligands. So these numbers don't say whether a real film grows. No barrier in a layer has been checked against a measurement. Forty cases on layers were searched again, from another seed and with twice the effort. In r²SCAN+rVV10, 76 bound states moved by 0.06 eV on average (5% of the binding), and three were lower by 0.2 to 0.9 eV. 126 reactions' tops moved by 0.15 eV (13% of their mean distance from the gas's level): 12 were lower by 0.2 to 1.3 eV, and 14 higher by 0.2 to 1.0. So the fastest rate at 250 °C moved over a hundredfold on 17 of 75 faces. Both searches share their potentials and their rules for sites, and can miss the same path. These are calculated steps on ideal slabs, and no forecast of whether or where a film grows, even where the methods agree. A rule that we built on such steps called 22 of 50 published cases of selective deposition rightly (44%), where always saying “no selectivity” gets 25."], "members": [{"member": "HfCl₄ [hafnium tetrachloride]", "note": "HfCl₄ → HfCl₃* + Cl*. Its top is a constrained structure, and no saddle. Somewhere on its path inhibitors have moved across the face, with no barrier calculated for that.", "r²SCAN+rVV10": -0.5, "rev-vdW-DF2": -0.02, "optB88-vdW": -0.36}, {"member": "MoO₂Cl₂ [dichlorodioxomolybdenum]", "note": "[C₄H₉O₃P]H* + MoO₂Cl₂ → [C₄H₉O₃P]MoOCl₂(OH)*, where the inhibitor's group is in square brackets. Its top is a constrained structure, and no saddle.", "r²SCAN+rVV10": -0.08, "rev-vdW-DF2": 0.24, "optB88-vdW": -0.07}]}]}